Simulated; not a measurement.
{"series": "Ordered monolayers: R–SH → RS* + H*; bare monoclinic ZrO₂(-111); 2.25 molecules per nm²", "what_changes": "the tail", "about": "These values are gathered from the members' own records, and the series may have further members that aren't given here. A pair of members is compared in the methods that have both. The methods disagree on it if two put it in opposite orders, each by more than any stated margin, and it's otherwise too close to tell if one is within that margin. Signs are counted likewise. A percentage is null where the mean size is within the margin. Agreement between methods doesn't show that they're right.", "quantities": [{"quantity": "the energy of the equation, per molecule, in eV", "methods_and_checks": ["Plane-wave PAW DFT in VASP 6.6.1, at 0 K with no vibrations. rev-vdW-DF2 relaxed the structures, and r²SCAN+rVV10, optB88-vdW and BEEF-vdW are single points on those. These calculations missed our marks against measured monolayers, as their changes of work function are off by 69 to 87%, mostly too negative, and their energies are unchecked. A second, harder search of 55 random layers found a packing over 0.1 eV lower for 3 of them, by up to 0.3 eV (16%). It moved their changes of work function, which depend strongly on the packing, by about 0.14 eV (12%) on average, and by up to 1.6 eV."], "members": [{"member": "R = ethyl", "rev-vdW-DF2": -1.53, "r²SCAN+rVV10": -1.76, "optB88-vdW": -1.61, "BEEF-vdW": -1.04}, {"member": "R = butyl", "rev-vdW-DF2": -1.72, "r²SCAN+rVV10": -1.96, "optB88-vdW": -1.87, "BEEF-vdW": -1.13}, {"member": "R = 1H,1H,2H,2H-perfluorohexyl", "rev-vdW-DF2": -1.92, "r²SCAN+rVV10": -2.21, "optB88-vdW": -2.22, "BEEF-vdW": -1.47}, {"member": "R = pentafluorophenyl", "rev-vdW-DF2": -1.97, "r²SCAN+rVV10": -2.31, "optB88-vdW": -2.17, "BEEF-vdW": -1.5}, {"member": "R = phenyl", "rev-vdW-DF2": -1.9, "r²SCAN+rVV10": -2.15, "optB88-vdW": -2.05, "BEEF-vdW": -1.39}, {"member": "R = benzyl", "rev-vdW-DF2": -1.89, "r²SCAN+rVV10": -2.14, "optB88-vdW": -2.08, "BEEF-vdW": -1.3}, {"member": "R = octyl", "rev-vdW-DF2": -2.06, "r²SCAN+rVV10": -2.29, "optB88-vdW": -2.36, "BEEF-vdW": -1.45}, {"member": "R = 1H,1H,2H,2H-perfluorodecyl", "rev-vdW-DF2": -2.0, "r²SCAN+rVV10": -2.35, "optB88-vdW": -2.49, "BEEF-vdW": -1.7}, {"member": "R = 11-aminoundecyl", "rev-vdW-DF2": -2.39, "r²SCAN+rVV10": -2.61, "optB88-vdW": -2.82, "BEEF-vdW": -1.77}, {"member": "R = 11-hydroxyundecyl", "rev-vdW-DF2": -2.35, "r²SCAN+rVV10": -2.58, "optB88-vdW": -2.77, "BEEF-vdW": -1.75}, {"member": "R = undec-10-enyl", "rev-vdW-DF2": -2.29, "r²SCAN+rVV10": -2.52, "optB88-vdW": -2.68, "BEEF-vdW": -1.63}, {"member": "R = undecyl", "rev-vdW-DF2": -2.29, "r²SCAN+rVV10": -2.51, "optB88-vdW": -2.68, "BEEF-vdW": -1.68}, {"member": "R = 12,12,12-trifluorododecyl", "rev-vdW-DF2": -2.43, "r²SCAN+rVV10": -2.66, "optB88-vdW": -2.88, "BEEF-vdW": -1.87}, {"member": "R = biphenyl-4-yl", "rev-vdW-DF2": -2.23, "r²SCAN+rVV10": -2.5, "optB88-vdW": -2.5, "BEEF-vdW": -1.67}, {"member": "R = octadecyl", "rev-vdW-DF2": -2.87, "r²SCAN+rVV10": -3.08, "optB88-vdW": -3.49, "BEEF-vdW": -2.23}], "agreement": {"margin": 0.1, "all methods": {"on_each_member's_sign": {"agree": 15, "disagree": 0}, "on_each_pair's_order": {"agree": 74, "disagree": 0, "too_close_to_tell": 31}}, "r²SCAN+rVV10 against rev-vdW-DF2": {"on_each_member's_sign": {"agree": 15, "disagree": 0}, "on_each_pair's_order": {"agree": 82, "disagree": 0, "too_close_to_tell": 23}, "mean_difference": -0.253, "mean_absolute_difference_as_percent_of_the_mean_size": 11.9, "mean_absolute_difference_in_changes_between_members_as_percent_of_their_mean_size": 11.6}, "optB88-vdW against rev-vdW-DF2": {"on_each_member's_sign": {"agree": 15, "disagree": 0}, "on_each_pair's_order": {"agree": 83, "disagree": 0, "too_close_to_tell": 22}, "mean_difference": -0.322, "mean_absolute_difference_as_percent_of_the_mean_size": 15.2, "mean_absolute_difference_in_changes_between_members_as_percent_of_their_mean_size": 46.5}, "BEEF-vdW against rev-vdW-DF2": {"on_each_member's_sign": {"agree": 15, "disagree": 0}, "on_each_pair's_order": {"agree": 74, "disagree": 0, "too_close_to_tell": 31}, "mean_difference": 0.551, "mean_absolute_difference_as_percent_of_the_mean_size": 25.9, "mean_absolute_difference_in_changes_between_members_as_percent_of_their_mean_size": 26.6}}}, {"quantity": "the change of work function, in eV", "methods_and_checks": ["Plane-wave PAW DFT in VASP 6.6.1, at 0 K with no vibrations. rev-vdW-DF2 relaxed the structures, and r²SCAN+rVV10, optB88-vdW and BEEF-vdW are single points on those. These calculations missed our marks against measured monolayers, as their changes of work function are off by 69 to 87%, mostly too negative, and their energies are unchecked. A second, harder search of 55 random layers found a packing over 0.1 eV lower for 3 of them, by up to 0.3 eV (16%). It moved their changes of work function, which depend strongly on the packing, by about 0.14 eV (12%) on average, and by up to 1.6 eV."], "members": [{"member": "R = ethyl", "rev-vdW-DF2": -0.77, "r²SCAN+rVV10": -0.73, "optB88-vdW": -0.75, "BEEF-vdW": -0.68}, {"member": "R = butyl", "rev-vdW-DF2": -0.63, "r²SCAN+rVV10": -0.6, "optB88-vdW": -0.62, "BEEF-vdW": -0.55}, {"member": "R = 1H,1H,2H,2H-perfluorohexyl", "rev-vdW-DF2": -0.4, "r²SCAN+rVV10": -0.35, "optB88-vdW": -0.4, "BEEF-vdW": -0.33}, {"member": "R = pentafluorophenyl", "rev-vdW-DF2": 0.24, "r²SCAN+rVV10": 0.27, "optB88-vdW": 0.26, "BEEF-vdW": 0.34}, {"member": "R = phenyl", "rev-vdW-DF2": -0.51, "r²SCAN+rVV10": -0.47, "optB88-vdW": -0.5, "BEEF-vdW": -0.43}, {"member": "R = benzyl", "rev-vdW-DF2": -0.48, "r²SCAN+rVV10": -0.43, "optB88-vdW": -0.47, "BEEF-vdW": -0.41}, {"member": "R = octyl", "rev-vdW-DF2": -0.76, "r²SCAN+rVV10": -0.72, "optB88-vdW": -0.75, "BEEF-vdW": -0.69}, {"member": "R = 1H,1H,2H,2H-perfluorodecyl", "rev-vdW-DF2": 0.56, "r²SCAN+rVV10": 0.62, "optB88-vdW": 0.58, "BEEF-vdW": 0.65}, {"member": "R = 11-aminoundecyl", "rev-vdW-DF2": -1.39, "r²SCAN+rVV10": -1.36, "optB88-vdW": -1.38, "BEEF-vdW": -1.3}, {"member": "R = 11-hydroxyundecyl", "rev-vdW-DF2": -1.26, "r²SCAN+rVV10": -1.22, "optB88-vdW": -1.25, "BEEF-vdW": -1.18}, {"member": "R = undec-10-enyl", "rev-vdW-DF2": -0.67, "r²SCAN+rVV10": -0.63, "optB88-vdW": -0.66, "BEEF-vdW": -0.6}, {"member": "R = undecyl", "rev-vdW-DF2": -0.71, "r²SCAN+rVV10": -0.67, "optB88-vdW": -0.7, "BEEF-vdW": -0.63}, {"member": "R = 12,12,12-trifluorododecyl", "rev-vdW-DF2": -0.34, "r²SCAN+rVV10": -0.29, "optB88-vdW": -0.33, "BEEF-vdW": -0.26}, {"member": "R = biphenyl-4-yl", "rev-vdW-DF2": -0.53, "r²SCAN+rVV10": -0.48, "optB88-vdW": -0.52, "BEEF-vdW": -0.45}, {"member": "R = octadecyl", "rev-vdW-DF2": -0.71, "r²SCAN+rVV10": -0.68, "optB88-vdW": -0.7, "BEEF-vdW": -0.64}], "agreement": {"margin": 0.3, "all methods": {"on_each_member's_sign": {"agree": 13, "disagree": 0, "too_close_to_tell": 2}, "on_each_pair's_order": {"agree": 56, "disagree": 0, "too_close_to_tell": 49}}, "r²SCAN+rVV10 against rev-vdW-DF2": {"on_each_member's_sign": {"agree": 13, "disagree": 0, "too_close_to_tell": 2}, "on_each_pair's_order": {"agree": 58, "disagree": 0, "too_close_to_tell": 47}, "mean_difference": 0.0413, "mean_absolute_difference_as_percent_of_the_mean_size": 6.2, "mean_absolute_difference_in_changes_between_members_as_percent_of_their_mean_size": 2.0}, "optB88-vdW against rev-vdW-DF2": {"on_each_member's_sign": {"agree": 14, "disagree": 0, "too_close_to_tell": 1}, "on_each_pair's_order": {"agree": 56, "disagree": 0, "too_close_to_tell": 49}, "mean_difference": 0.0113, "mean_absolute_difference_as_percent_of_the_mean_size": 1.7, "mean_absolute_difference_in_changes_between_members_as_percent_of_their_mean_size": 0.9}, "BEEF-vdW against rev-vdW-DF2": {"on_each_member's_sign": {"agree": 13, "disagree": 0, "too_close_to_tell": 2}, "on_each_pair's_order": {"agree": 57, "disagree": 0, "too_close_to_tell": 48}, "mean_difference": 0.08, "mean_absolute_difference_as_percent_of_the_mean_size": 12.0, "mean_absolute_difference_in_changes_between_members_as_percent_of_their_mean_size": 2.0}}}]}